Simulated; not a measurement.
{"property": "nucleation of a metal on a surface: a small cluster, flat against heaped", "metal": "Ag", "atoms": 2, "substrate": "Pt(111)", "series": ["Ag clusters on Pt(111), by the number of atoms", "Clusters of 2 atoms on Pt(111), by the metal", "Clusters of 2 Ag atoms, by the substrate"], "slab": "The slab was cut from the bulk crystal, and its lowest 32 atoms are held. Its cell has 64 atoms.", "method": "Plane-wave PAW DFT, with a dipole correction, a 3×3 k-mesh and 0.15 eV of Gaussian smearing, from which the energies are extrapolated to none. r²SCAN+rVV10 (cutoff 570 eV) chose the structures. RPBE (420 eV) and PBEsol (420 eV) relaxed those again wherever they give a value, with no wider search. Each of these has its own lattice constant. In the DFT code each final energy had a search for lower electronic states with collinear spins, which doesn't try every magnetic order. There is no spin–orbit, zero-point or thermal term, and no vibrations were calculated. The free atom is in each method's lowest state, which needn't be the real atom's.", "search": "The learned potentials PET-MAD-S v1.6.0 and PET-OMat-S v1.0.0 (with D3) relaxed 200 random, grown and altered starts, and any that split or came within 4.3 Å of its periodic image was dropped. r²SCAN+rVV10 at 450 eV on a 2×2 k-mesh shifted off Γ began to relax 6 of their low structures, and went on with 3, of which 2 had the full settings. A potential also chose some of the relaxations' steps, but every structure here ends on DFT's own forces (at most 0.06 eV/Å, or 0.08 in the other relaxed methods).", "definitions": "A cluster is heaped if an atom sits on top of others, or stands over 1.2 Å above one and clearly further from the slab, so an upright one counts. Any other is called flat, and can be tilted, puckered or even three-dimensional. Either may be a saddle. One under which a bond of the slab has parted counts apart, as reacted. Reactions, alloying and defects weren't searched for. But for their difference, the energies are of the lower of flat and heaped, and a positive binding is a gain.", "known_errors": "This method missed our own marks against measurements. In r²SCAN+rVV10, dimers' binding on metals had a median error of 47% (0.09 eV; always guessing the measured median gives 34%), too strong in 6 of 14, with the right sign in 10 of 11 changes over 0.1 eV. Lone atoms' binding, nearly all on metals, had a median error of 26% (0.53 eV; always guessing the measured median gives 15%), too strong in 21 of 26, with the right sign in 48 of 62 changes over 0.1 eV. Whether the flat cluster of six is the lower gave the observed wetting in 50 of 59 pairs, and wrongly said 'wets' in 9 and 'does not wet' in 0, while guessing that metals alone are wetted gets 50. No nitride, silica or passivated face was among these. A search of twice the effort from another seed, on 25 random pairs of this sort, ended over 0.1 eV lower for 8 of 129 structures and as much higher for 1 (by at most 1.2 eV, or 11% of that one's binding against free atoms). It found 6 forms that the first hadn't, and missed 3. With a denser mesh (and a metal one layer thicker) or a wider sheet, the binding per atom of 12 clusters of four against free atoms moved by at most 0.09 eV (2%). Heaped less flat moved by at most 0.11 eV (10% of its mean size), but for one case whose new search missed the lowest heap, by 2.0 eV.", "doubts": ["Some of these results are doubtful; see the notes after them."], "energies_eV": {"binding per atom, against lone adatoms": {"r²SCAN+rVV10": 0.02, "RPBE": -0.01, "PBEsol": 0.04}, "binding of the last atom, against a lone adatom": {"r²SCAN+rVV10": 0.04, "RPBE": -0.03, "PBEsol": 0.08}, "energy per atom over the bulk metal": {"r²SCAN+rVV10": 0.09, "RPBE": -0.08, "PBEsol": 0.16}, "binding per atom, against free atoms": {"r²SCAN+rVV10": 3.08, "RPBE": 2.1, "PBEsol": 2.93}}, "agreement_on_the_sign": {"binding per atom, against lone adatoms": "too close to tell, as a value is within 0.04 eV of zero"}, "forms_not_found": {"heaped": "The potentials' search gave no heaped structure, so DFT tried none."}, "structures_in_r²SCAN+rVV10": {"surface_cell_ang": [[11.1, 0.0], [5.55, 9.62]], "flat": {"shape": "a line", "raised_atoms": 0, "distances_between_neighbours_ang": [2.83], "each_atom's_nearest_in_the_slab_ang": ["Pt 2.71, Pt 2.72, Pt 2.73", "Pt 2.71, Pt 2.72, Pt 2.73"], "heights_over_the_clean_slab's_highest_atom_but_H_ang": [2.16, 2.16], "largest_move_of_a_slab_atom_but_H_ang": 0.07, "bader_charge_e": 0.52, "atoms'_Hirshfeld_moments_muB": [0.0, 0.0], "moment_of_the_cell_muB": 0.0, "work_function_eV": 4.73, "binding_within_the_cluster_lifted_off_and_frozen_eV": 1.55, "binding_of_that_frozen_cluster_to_the_slab_eV": 4.61, "distance_to_its_periodic_image_ang": 8.3, "atoms_from_its_middle_ang": ["Ag 1.42 0.00 0.00", "Ag -1.42 0.00 0.00"], "nearest_slab_atoms_ang": ["Pt -1.40 1.64 -2.16", "Pt 1.40 1.64 -2.16", "Pt -2.83 -0.86 -2.15", "Pt 2.83 -0.86 -2.15", "Pt 0.00 -0.88 -2.16"]}}, "lone_adatom": {"binding_against_the_free_atom_eV": {"r²SCAN+rVV10": 3.06, "RPBE": 2.11, "PBEsol": 2.89}, "in_r²SCAN+rVV10": {"each_atom's_nearest_in_the_slab_ang": ["Pt 2.70, Pt 2.70, Pt 2.70"], "heights_over_the_clean_slab's_highest_atom_but_H_ang": [2.13], "largest_move_of_a_slab_atom_but_H_ang": 0.06, "bader_charge_e": 0.33, "atoms'_Hirshfeld_moments_muB": [0.0], "moment_of_the_cell_muB": 0.0, "work_function_eV": 5.09}}, "free_atom's_unpaired_electrons": {"r²SCAN+rVV10": 1.0, "RPBE": 1.0, "PBEsol": 1.0}, "bulk_metal_cohesive_energy_eV": {"r²SCAN+rVV10": 3.17, "RPBE": 2.02, "PBEsol": 3.09}, "clean_slab_in_r²SCAN+rVV10": {"work_function_eV": 5.83}, "notes_on_the_results": {"doubts": ["The program questioned the state or energy of the lone adatom in r²SCAN+rVV10 (unconfirmed_nonmagnetic_state), the flat cluster in r²SCAN+rVV10 (unconfirmed_nonmagnetic_state) and the clean slab in r²SCAN+rVV10 (unconfirmed_nonmagnetic_state)."]}, "run_times": ["search for a cluster's structures on the learned potential PET-MAD-S v1.6.0, 2 runs (65 to 66 atoms): 104 to 273 s each on 8 vCPUs (AMD EPYC, Intel Xeon).", "search for a cluster's structures on the learned potential PET-OMat-S v1.0.0, 2 runs (65 to 66 atoms): 45 to 139 s each on 8 vCPUs (AMD EPYC, Intel Xeon).", "r²SCAN+rVV10 points of a first look at a cluster (first steps chosen on PET-MAD-S v1.6.0, corrected to them), in the DFT code, 5 runs (65 to 66 atoms): 72 to 97 s each on 8 vCPUs (AMD EPYC).", "r²SCAN+rVV10 points of a first look at a cluster (first steps chosen on PET-OMat-S v1.0.0, corrected to them), in the DFT code, 4 runs (65 to 66 atoms): 77 to 99 s each on 8 vCPUs (AMD EPYC).", "r²SCAN+rVV10 points that relax a cluster (first steps chosen on PET-OMat-S v1.0.0, corrected to them), in the DFT code (66 atoms): 40 s on 8 vCPUs (AMD EPYC).", "r²SCAN+rVV10 points that relax a cluster, with the search for lower states (first steps chosen on PET-MAD-S v1.6.0, corrected to them), in the DFT code, 3 runs (65 to 66 atoms): 1,236 to 1,308 s each on 16 vCPUs (AMD EPYC).", "r²SCAN+rVV10 points that relax a cluster, with the search for lower states (first steps chosen on PET-OMat-S v1.0.0, corrected to them), in the DFT code (66 atoms): 1,441 s on 16 vCPUs (AMD EPYC).", "RPBE points that relax a cluster, with the search for lower states (first steps chosen on PET-MAD-S v1.6.0, corrected to them), in the DFT code, 2 runs (65 to 66 atoms): 218 to 225 s each on 16 vCPUs (AMD EPYC).", "PBEsol points that relax a cluster, with the search for lower states (first steps chosen on PET-MAD-S v1.6.0, corrected to them), in the DFT code, 2 runs (65 to 66 atoms): 199 to 208 s each on 16 vCPUs (AMD EPYC).", "r²SCAN+rVV10 single points of a cluster lifted off its slab, with the search for lower states, in the DFT code (2 atoms): 32 s on 8 vCPUs (AMD EPYC).", "r²SCAN+rVV10 relaxation of a bulk metal in the DFT code, 2 runs (1 atoms): 9 to 10 s each on 8 vCPUs (AMD EPYC).", "r²SCAN+rVV10 relaxation of a clean slab (64 atoms): 1,305 s on 16 vCPUs (AMD EPYC).", "test of whether clusters break a slab's bonds, on the learned potential PET-MAD-S v1.6.0 (68 atoms): 88 s on 4 vCPUs (AMD EPYC).", "test of whether clusters break a slab's bonds, on the learned potential PET-OMat-S v1.0.0 (68 atoms): 45 s on 4 vCPUs (AMD EPYC).", "RPBE relaxation of a bulk metal in the DFT code, 2 runs (1 atoms): 8 s each on 8 vCPUs (AMD EPYC).", "RPBE relaxation of a clean slab, 2 runs (64 atoms): 14 to 230 s each on 16 vCPUs (AMD EPYC).", "PBEsol relaxation of a bulk metal in the DFT code, 2 runs (1 atoms): 7 to 8 s each on 8 vCPUs (AMD EPYC).", "PBEsol relaxation of a clean slab, 2 runs (64 atoms): 18 to 236 s each on 16 vCPUs (AMD EPYC).", "r²SCAN+rVV10 single point of a clean slab, with the search for lower states, in the DFT code (64 atoms): 1,321 s on 16 vCPUs (AMD EPYC).", "r²SCAN+rVV10 states of a free atom in the DFT code (1 atoms): 38 s on 8 vCPUs (AMD EPYC).", "RPBE single point of a clean slab, with the search for lower states, in the DFT code (64 atoms): 271 s on 16 vCPUs (AMD EPYC).", "RPBE states of a free atom in the DFT code (1 atoms): 10 s on 8 vCPUs (AMD EPYC).", "PBEsol single point of a clean slab, with the search for lower states, in the DFT code (64 atoms): 246 s on 16 vCPUs (AMD EPYC).", "PBEsol states of a free atom in the DFT code (1 atoms): 9 s on 8 vCPUs (AMD EPYC)."]}